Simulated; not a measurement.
{"solid": "MoBr4", "about": "A crystal that was tested as a rival to conductors in their atomic layer deposition. It may be unstable, or no solid at these temperatures. It was relaxed from 3 structures of databases, of which the lowest goes on, with no shaking. At least one start is another compound's, with an element replaced. No other forms were searched, so this needn't be the lowest or the usual one.", "method": "Plane-wave PAW DFT, with no Hubbard U or spin–orbit coupling. rev-vdW-DF2 made the structures, and the other functionals are single points on those. Each energy had a search for lower electronic states, and is extrapolated to no smearing. optB88-vdW is close kin to rev-vdW-DF2, so their agreement shows little, and RPBE has no dispersion, which leaves layered and molecular crystals strained or unbound. Every functional's thermal terms come from rev-vdW-DF2's harmonic phonons (by phonopy), at a fixed volume, with no electronic, magnetic or configurational entropy. Melting, sublimation and other changes of phase are ignored.", "lab_check": "This sort of solid hasn't been checked against measurements here.", "formation_in_eV_an_atom": {"from": "solid Mo and Br₂ as an ideal gas at 1 bar", "static_energy": {"rev-vdW-DF2": -0.778, "r²SCAN+rVV10": -0.884, "optB88-vdW": -0.853, "RPBE": -0.46}, "agreement_on_that": "The methods agree on the sign, and range over 0.42 eV an atom, or 57% of their mean.", "enthalpy_at_298_K": {"rev-vdW-DF2": -0.762, "r²SCAN+rVV10": -0.868, "optB88-vdW": -0.837, "RPBE": -0.444}, "free_energy_at_200_°C": {"rev-vdW-DF2": -0.448, "r²SCAN+rVV10": -0.554, "optB88-vdW": -0.524, "RPBE": -0.13}, "free_energy_at_300_°C": {"rev-vdW-DF2": -0.384, "r²SCAN+rVV10": -0.49, "optB88-vdW": -0.46, "RPBE": -0.066}, "free_energy_at_400_°C": {"rev-vdW-DF2": -0.321, "r²SCAN+rVV10": -0.427, "optB88-vdW": -0.397, "RPBE": -0.003}}, "in_rev-vdW-DF2": {"space_group": "C2/m (12)", "volume_in_Å³_an_atom": 27.33, "shortest_distances_in_Å": {"Br–Br": 3.253, "Br–Mo": 2.458, "Mo–Mo": 2.81}, "structure": {"cell": {"a_Å": 7.034, "b_Å": 7.034, "c_Å": 8.716, "alpha": 125.712, "beta": 125.712, "gamma": 58.5}, "fractional_positions": "Mo 0.7044 0.2956 0.0000; Mo 0.2956 0.7044 0.0000; Br 0.6995 0.2263 0.6869; Br 0.7737 0.3005 0.3131; Br 0.3005 0.7737 0.3131; Br 0.2263 0.6995 0.6869; Br 0.2745 0.2745 0.8187; Br 0.7255 0.7255 0.1813; Br 0.1888 0.1888 0.1518; Br 0.8112 0.8112 0.8482"}, "other_forms": [{"space_group": "P2/c (13)", "higher_by_eV_an_atom": 0.043}, {"space_group": "P-31m (162)", "higher_by_eV_an_atom": 0.041}], "phonons": {"atoms_in_the_supercell": 30, "highest_in_cm⁻¹_with_no_LO–TO_splitting": 287, "zero_point_energy_in_eV_an_atom": 0.026, "entropy_at_298_K_in_J/K_a_mole_of_formula_units": 198.2}}, "moments_in_μB": {"rev-vdW-DF2": {"largest_on_an_atom": 0.09, "net_a_formula_unit": 0.1}, "r²SCAN+rVV10": {"largest_on_an_atom": 0.9, "net_a_formula_unit": 1.0}, "optB88-vdW": {"largest_on_an_atom": 0.09, "net_a_formula_unit": 0.1}, "RPBE": {"largest_on_an_atom": 0.73, "net_a_formula_unit": 0.91}}, "doubts": ["Only collinear magnetic orders that fit this cell were searched. Without a U these functionals describe such a salt's open d shells poorly."], "run_times": ["rev-vdW-DF2 relaxation of a crystal, 5 runs (10 to 30 atoms): 9 to 32 s each on 16 vCPUs (AMD EPYC).", "rev-vdW-DF2 single point, with a search for lower electronic states, 5 runs (10 to 30 atoms): 26 to 226 s each on 16 vCPUs (AMD EPYC).", "r²SCAN+rVV10 single point, with a search for lower electronic states (10 atoms): 55 s on 16 vCPUs (AMD EPYC).", "optB88-vdW single point, with a search for lower electronic states (10 atoms): 18 s on 16 vCPUs (AMD EPYC).", "RPBE single point, with a search for lower electronic states (10 atoms): 44 s on 16 vCPUs (AMD EPYC).", "rev-vdW-DF2 forces for phonopy's finite displacements, in the DFT code (30 atoms): 98 s on 16 vCPUs (AMD EPYC)."]}